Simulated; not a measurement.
{"material": "Pmc2₁ ScAlN₂(100) [wurtzite (11-20)] on Pbam PbZrO₃(011)", "family": "junctions of semiconductors and insulators", "design": {"substrate": "PbZrO3", "film": "ScAlN2", "fit": 1}, "method": "One abrupt interface between two stoichiometric slabs in vacuum, at 0 K, with the film strained to the substrate. Indices are on the axes of each space group's standard setting. Each crystal was relaxed beforehand in r²SCAN+rVV10 in VASP. The learned potential PET-MAD ranked its faces and endings, and with D3 chose the arrangement, and but for magnetic metals and some other magnets set the film's thinning and inner displacements and each slab's far face, which DFT holds as they are. r²SCAN+rVV10 in our DFT code (PAW, 480 eV, dipole correction) relaxed up to 6 Å on each side of the interface, and the same atoms of each slab alone, for up to three pairs of endings. The values are those of the pair with the highest work of separation less the cost of its two cuts, which is the potential's less what the bare slabs gain in DFT. Band edges are those of the unstrained bulk crystals in HSE06, plus any spin–orbit shift from r²SCAN in VASP, lined up by the atoms' potentials in each slab's middle, and followed to the interface along any field there.", "check_against_measurements": {"summary": "The valence offsets were compared with published measurements on 103 pairs, whatever face was measured, and the conduction offsets on 40, many of them derived from measured gaps. They were 0.91 and 0.93 eV off (root mean square). Half of the valence offsets were within 0.38 eV, but 19 missed by over 1 eV, and the worst by 3.9 eV. Sorted afterwards, those with a face that is said to be made neutral by a partly filled plane, or with a warning of a field, did no better than predicting no change, and those with a gap of over 6 eV were about 1.2 eV off. The work and the dipole are unchecked. About a fifth of the library was added after this comparison: most of its magnets, ordered alloys and semimetals, every crystal of over 24 atoms, and those with Pr, Nd or a noble gas.", "properties": {"valence offset": {"bar": "missed, with a mean error in a change of 0.92 eV, against a bar of 0.35 and 1.76 for predicting no change", "least_change_taken_as_resolved": "0.95 eV"}, "conduction offset": {"bar": "missed, with a mean error in a change of 0.70 eV, against a bar of 0.35 and 1.42 for predicting no change", "least_change_taken_as_resolved": "0.95 eV"}}}, "warnings": ["Only those faces of PbZrO₃ that have small cells were tried, so it may have one of lower energy.", "ScAlN₂ is a small ordered cell, which stands for a crystal whose mixed atoms are usually disordered. Its gap and band edges may differ from a random one's by a few tenths of an eV.", "Nothing tests whether the two crystals would react, or whether this interface could be grown. Other faces, endings or oxygen contents can give very different values."], "caution": "Some of these results are doubtful; see the notes after them.", "substrate": {"formula": "PbZrO3", "space_group": "Pbam", "lattice_lengths_A": [5.88, 11.804, 8.193], "face": "(011)", "cells_in_the_ending": 1, "outer_planes_before_relaxing": "O, O at 0.4 Å, Pb₂Zr₂O at 1.1 Å, O at 1.4 Å", "hse06_gap_eV": 3.53, "r2scan_rvv10_gap_without_spin_orbit_coupling_eV": 3.12, "spin_orbit_coupling_included": true, "bare_ionisation_energy_eV": 6.68, "bare_electron_affinity_eV": 3.15}, "film": {"formula": "ScAlN2", "space_group": "Pmc2_1", "lattice_lengths_A": [3.322, 5.916, 4.934], "face": "(100)", "cells_in_the_ending": 1, "outer_planes_before_relaxing": "Al₂N₂, Sc₂N₂ at 1.7 Å", "note": "The lattice lengths are the unstrained crystal's, and the bare levels the strained film's.", "hse06_gap_eV": 4.21, "r2scan_rvv10_gap_without_spin_orbit_coupling_eV": 3.37, "spin_orbit_coupling_included": false, "bare_ionisation_energy_eV": 6.84, "bare_electron_affinity_eV": 2.63}, "fit": "3 cells of ScAlN₂(100) on 1 of PbZrO₃(011), with [010] along [100], in 84.5 Å² and 264 atoms; the film is strained by −0.6% and −2.9% in the plane and +1.8% along its normal", "values": {"valence_offset_eV": 0.24, "conduction_offset_eV": 0.92, "work_of_separation_J_per_m2": 1.96, "shortest_distance_across_A": 1.75, "interface_dipole_eV": 0.4, "alignment": "staggered (type II), with the lower conduction edge in PbZrO₃ and the higher valence edge in ScAlN₂"}, "standard_errors": {}, "definitions": {"valence_offset_eV": "The film's valence edge less the substrate's.", "conduction_offset_eV": "The film's conduction edge less the substrate's.", "work_of_separation_J_per_m2": "The energy to part the interface into two relaxed slabs, with the film still strained.", "shortest_distance_across_A": "The shortest distance between an atom of the substrate and one of the film.", "interface_dipole_eV": "How far joining raises the film's levels against the substrate's, from where a common vacuum level puts them."}, "search": ["the learned potential PET-MAD, with D3's dispersion, relaxed 32 placings of 2 pairs of endings, and has a work of separation of 1.98 J/m² for this one", "PbZrO₃ ends, before relaxing and in one cell of its face, in O, O at 0.4 Å, Pb₂Zr₂O at 1.1 Å, O at 1.4 Å", "ScAlN₂ ends, before relaxing and in one cell of its face, in Al₂N₂, Sc₂N₂ at 1.7 Å", "ScAlN₂'s indices are on its ordered cell's axes, and its (100) is the (11-20) face of its parent wurtzite"], "other_endings": ["in the same DFT with ScAlN₂ ending in Sc₂N₂, Al₂N₂ at 1.7 Å, which ranks 0.12 J/m² behind: valence offset +0.86 eV, conduction offset +1.53 eV, dipole −1.85 eV and work of separation 1.85 J/m² (its joined cell's furthest atom, of Pb, moved 1.20 Å; less sure, for a rearranged joined cell)"], "bonding": "shortest distance across 1.75 Å (Al–O, the film's atom first); contacts within 1.17 times their covalent radii and 0.7 Å of both atoms' shortest: Al–O 4.7 per nm² at 1.75–1.88 Å, N–Zr 2.4 per nm² at 2.17–2.40 Å, N–Pb 2.4 per nm² at 2.33–2.52 Å", "structure": {"cell_A": [[5.88, 0.0, 0.0], [0.0, 14.369, 0.0], [0.0, 0.0, 53.76]], "symbols": "O O O Pb Zr Zr Pb O O O O O O Pb Zr Zr Pb O O O O O O Pb Zr Zr Pb O O O O O O Pb Zr Zr Pb O O O O O O Pb Zr Zr Pb O O O O O O Pb Zr Zr Pb O O O O O O Pb Zr Zr Pb O O O O O O Pb Zr Zr Pb O O O O O O Pb Zr Zr Pb O O O O O O Pb Zr Zr Pb O O O O O O Pb Zr Zr Pb O O O O O O Pb Zr Zr Pb O O O Sc Sc N N Al Al N N Sc Sc N N Al Al N N Sc Sc N N Al Al N N Sc Sc N N Al Al N N Sc Sc N N Al Al N N Sc Sc N N Al Al N N Sc Sc N N Al Al N N Sc Sc N N Al Al N N Sc Sc N N Al Al N N Sc Sc N N Al Al N N Sc Sc N N Al Al N N Sc Sc N N Al Al N N Sc Sc N N Al Al N N Sc Sc N N Al Al N N Sc Sc N N Al Al N N Sc Sc N N Al Al N N Sc Sc N N Al Al N N Sc Sc N N Al Al N N", "substrate_atoms": 120, "positions_from_the_learned_potential_A": [[1.96, 10.78, 6.71], [0.89, 3.33, 7.02], [4.57, 1.22, 8.12], [2.0, 8.69, 7.45], [1.45, 4.72, 8.27], [1.52, 11.81, 8.27], [0.79, 1.23, 7.45], [4.01, 8.55, 8.36], [3.12, 5.75, 8.32], [0.09, 5.98, 8.86], [2.85, 13.03, 9.02], [5.7, 12.73, 8.7], [1.38, 10.15, 9.4], [4.3, 3.12, 9.63], [4.31, 6.91, 9.55], [4.43, 14.15, 9.57], [4.56, 10.31, 9.82], [1.88, 3.51, 9.81], [0.41, 0.81, 10.21], [3.37, 1.28, 10.65], [2.67, 7.77, 10.75], [5.53, 8.26, 10.77], [4.08, 5.46, 11.17], [1.14, 13.05, 11.43], [1.47, 9.3, 11.37], [1.48, 2.12, 11.33], [1.73, 5.79, 11.48], [4.64, 13.19, 11.53], [0.06, 10.75, 11.96], [3.02, 10.55, 11.99], [5.81, 3.18, 12.21], [2.87, 3.15, 12.61], [1.62, 0.63, 12.81], [4.65, 8.09, 13.0], [4.36, 11.72, 13.02], [4.46, 4.53, 13.03], [4.13, 0.97, 13.04], [1.18, 8.43, 13.24], [2.76, 5.79, 13.58], [5.7, 6.01, 13.73], [0.18, 12.67, 14.01], [3.12, 12.9, 14.16], [4.7, 10.26, 14.5], [1.75, 3.35, 14.7], [1.42, 14.15, 14.71], [1.52, 6.97, 14.72], [1.23, 10.59, 14.74], [4.26, 3.68, 14.93], [2.94, 1.21, 15.23], [0.0, 1.1, 15.4], [2.94, 8.07, 15.7], [0.0, 7.95, 15.87], [1.32, 5.48, 16.18], [4.17, 12.94, 16.37], [4.46, 2.2, 16.39], [4.36, 9.38, 16.39], [4.69, 5.82, 16.41], [1.76, 13.28, 16.6], [0.18, 10.64, 16.94], [3.12, 10.86, 17.1], [2.76, 3.15, 17.37], [5.7, 3.38, 17.53], [4.12, 0.73, 17.87], [1.19, 8.2, 18.06], [1.52, 4.63, 18.08], [1.42, 11.82, 18.08], [1.71, 1.07, 18.1], [4.56, 8.53, 18.29], [0.0, 6.06, 18.6], [2.94, 5.94, 18.77], [0.0, 12.92, 19.07], [2.94, 12.8, 19.24], [1.62, 10.33, 19.54], [4.65, 3.42, 19.73], [4.36, 7.05, 19.75], [4.46, 14.23, 19.76], [4.13, 10.66, 19.77], [1.18, 3.76, 19.97], [2.76, 1.12, 20.31], [5.7, 1.34, 20.46], [0.18, 8.0, 20.74], [3.12, 8.23, 20.89], [4.7, 5.58, 21.23], [1.75, 13.05, 21.43], [1.42, 9.48, 21.44], [1.52, 2.3, 21.45], [1.23, 5.92, 21.47], [4.33, 13.38, 21.7], [2.96, 10.94, 21.9], [5.85, 10.76, 22.15], [2.92, 3.41, 22.47], [5.84, 3.29, 22.54], [1.29, 0.84, 22.97], [4.18, 8.32, 23.03], [4.41, 11.81, 23.19], [4.35, 4.77, 23.11], [4.7, 1.13, 23.04], [1.82, 8.66, 23.32], [0.16, 6.05, 23.5], [3.13, 6.27, 23.76], [2.75, 12.85, 24.06], [5.82, 12.86, 24.37], [3.94, 10.36, 24.74], [1.29, 3.55, 24.77], [1.55, 0.01, 24.87], [1.29, 7.18, 24.65], [1.63, 11.12, 25.38], [4.69, 3.91, 25.05], [5.87, 1.2, 25.58], [3.08, 1.22, 25.35], [5.59, 8.18, 25.35], [2.52, 8.32, 26.8], [1.44, 5.6, 25.84], [4.47, 13.26, 26.37], [4.36, 2.49, 26.36], [4.36, 9.17, 26.47], [3.14, 5.67, 27.08], [1.95, 13.18, 26.65], [4.63, 10.99, 27.24], [2.67, 3.41, 27.1], [2.6, 6.08, 47.05], [4.62, 3.69, 47.05], [2.61, 3.46, 46.93], [4.61, 5.86, 46.93], [1.64, 3.81, 45.34], [5.58, 1.42, 45.34], [1.51, 5.72, 45.38], [5.7, 3.33, 45.38], [2.57, 6.12, 43.65], [4.64, 3.72, 43.66], [2.52, 3.51, 43.63], [4.7, 5.91, 43.63], [1.61, 3.84, 41.96], [5.6, 1.46, 41.96], [1.51, 5.72, 41.96], [5.7, 3.34, 41.96], [2.57, 6.13, 40.27], [4.64, 3.74, 40.27], [2.52, 3.51, 40.27], [4.69, 5.92, 40.27], [1.61, 3.84, 38.58], [5.6, 1.46, 38.58], [1.51, 5.72, 38.58], [5.7, 3.34, 38.58], [2.57, 6.13, 36.89], [4.64, 3.74, 36.89], [2.52, 3.51, 36.89], [4.69, 5.92, 36.89], [1.61, 3.84, 35.2], [5.6, 1.46, 35.2], [1.51, 5.72, 35.2], [5.7, 3.34, 35.2], [2.57, 6.13, 33.5], [4.64, 3.74, 33.51], [2.52, 3.51, 33.5], [4.69, 5.92, 33.5], [1.61, 3.84, 31.83], [5.62, 1.48, 31.9], [1.5, 5.74, 31.81], [5.69, 3.36, 31.77], [2.57, 6.06, 30.13], [4.64, 3.62, 30.01], [2.56, 3.43, 30.21], [4.69, 5.85, 30.11], [1.53, 3.36, 28.48], [5.79, 1.08, 28.82], [1.4, 5.37, 28.57], [5.5, 2.86, 28.17], [2.6, 10.87, 47.05], [4.62, 8.48, 47.05], [2.61, 8.25, 46.93], [4.61, 10.64, 46.93], [1.64, 8.6, 45.34], [5.58, 6.21, 45.34], [1.51, 10.51, 45.38], [5.7, 8.12, 45.38], [2.57, 10.91, 43.65], [4.64, 8.51, 43.66], [2.52, 8.3, 43.63], [4.7, 10.7, 43.63], [1.61, 8.63, 41.96], [5.6, 6.25, 41.96], [1.51, 10.51, 41.96], [5.7, 8.13, 41.96], [2.57, 10.92, 40.27], [4.64, 8.52, 40.27], [2.52, 8.3, 40.27], [4.69, 10.71, 40.27], [1.61, 8.63, 38.58], [5.6, 6.25, 38.58], [1.51, 10.51, 38.58], [5.7, 8.13, 38.58], [2.57, 10.92, 36.89], [4.64, 8.52, 36.89], [2.52, 8.3, 36.89], [4.69, 10.71, 36.89], [1.61, 8.63, 35.2], [5.6, 6.25, 35.2], [1.51, 10.51, 35.2], [5.7, 8.13, 35.2], [2.57, 10.92, 33.5], [4.64, 8.52, 33.51], [2.52, 8.3, 33.5], [4.69, 10.71, 33.5], [1.6, 8.64, 31.76], [5.58, 6.23, 31.81], [1.54, 10.52, 31.77], [5.66, 8.13, 31.74], [2.55, 10.97, 30.01], [4.6, 8.62, 30.04], [2.47, 8.3, 30.0], [4.7, 10.81, 30.16], [1.52, 8.8, 28.32], [5.78, 6.34, 28.68], [1.46, 10.64, 28.33], [5.61, 8.13, 28.24], [2.6, 1.3, 47.05], [4.62, 13.27, 47.05], [2.61, 13.04, 46.93], [4.61, 1.07, 46.93], [1.64, 13.39, 45.34], [5.58, 11.0, 45.34], [1.51, 0.93, 45.38], [5.7, 12.91, 45.38], [2.57, 1.33, 43.65], [4.64, 13.3, 43.66], [2.52, 13.09, 43.63], [4.7, 1.12, 43.63], [1.61, 13.42, 41.96], [5.6, 11.03, 41.96], [1.51, 0.93, 41.96], [5.7, 12.92, 41.96], [2.57, 1.34, 40.27], [4.64, 13.31, 40.27], [2.52, 13.09, 40.27], [4.69, 1.13, 40.27], [1.61, 13.42, 38.58], [5.6, 11.03, 38.58], [1.51, 0.93, 38.58], [5.7, 12.92, 38.58], [2.57, 1.34, 36.89], [4.64, 13.31, 36.89], [2.52, 13.09, 36.89], [4.69, 1.13, 36.89], [1.61, 13.42, 35.2], [5.6, 11.03, 35.2], [1.51, 0.93, 35.2], [5.7, 12.92, 35.2], [2.57, 1.34, 33.5], [4.64, 13.31, 33.51], [2.52, 13.09, 33.5], [4.69, 1.13, 33.5], [1.6, 13.41, 31.83], [5.62, 11.02, 31.85], [1.49, 0.92, 31.86], [5.73, 12.89, 31.87], [2.65, 1.29, 30.23], [4.58, 13.3, 30.26], [2.49, 13.13, 30.1], [4.72, 1.07, 30.32], [1.66, 13.59, 28.39], [5.69, 11.33, 28.61], [1.7, 1.1, 28.5], [5.68, 13.32, 28.54]], "relaxed_positions_A": [[1.96, 10.78, 6.71], [0.89, 3.33, 7.02], [4.57, 1.22, 8.12], [2.0, 8.69, 7.45], [1.45, 4.72, 8.27], [1.52, 11.81, 8.27], [0.79, 1.23, 7.45], [4.01, 8.55, 8.36], [3.12, 5.75, 8.32], [0.09, 5.98, 8.86], [2.85, 13.03, 9.02], [5.7, 12.73, 8.7], [1.38, 10.15, 9.4], [4.3, 3.12, 9.63], [4.31, 6.91, 9.55], [4.43, 14.15, 9.57], [4.56, 10.31, 9.82], [1.88, 3.51, 9.81], [0.41, 0.81, 10.21], [3.37, 1.28, 10.65], [2.67, 7.77, 10.75], [5.53, 8.26, 10.77], [4.08, 5.46, 11.17], [1.14, 13.05, 11.43], [1.47, 9.3, 11.37], [1.48, 2.12, 11.33], [1.73, 5.79, 11.48], [4.64, 13.19, 11.53], [0.06, 10.75, 11.96], [3.02, 10.55, 11.99], [5.81, 3.18, 12.21], [2.87, 3.15, 12.61], [1.62, 0.63, 12.81], [4.65, 8.09, 13.0], [4.36, 11.72, 13.02], [4.46, 4.53, 13.03], [4.13, 0.97, 13.04], [1.18, 8.43, 13.24], [2.76, 5.79, 13.58], [5.7, 6.01, 13.73], [0.18, 12.67, 14.01], [3.12, 12.9, 14.16], [4.7, 10.26, 14.5], [1.75, 3.35, 14.7], [1.42, 14.15, 14.71], [1.52, 6.97, 14.72], [1.23, 10.59, 14.74], [4.26, 3.68, 14.93], [2.94, 1.21, 15.23], [0.0, 1.1, 15.4], [2.94, 8.07, 15.7], [0.0, 7.95, 15.87], [1.32, 5.48, 16.18], [4.17, 12.94, 16.37], [4.46, 2.2, 16.39], [4.36, 9.38, 16.39], [4.69, 5.82, 16.41], [1.76, 13.28, 16.6], [0.18, 10.64, 16.94], [3.12, 10.86, 17.1], [2.76, 3.15, 17.37], [5.7, 3.38, 17.53], [4.12, 0.73, 17.87], [1.19, 8.2, 18.06], [1.52, 4.63, 18.08], [1.42, 11.82, 18.08], [1.71, 1.07, 18.1], [4.56, 8.53, 18.29], [0.0, 6.06, 18.6], [2.94, 5.94, 18.77], [0.0, 12.92, 19.07], [2.94, 12.8, 19.24], [1.62, 10.33, 19.54], [4.65, 3.42, 19.73], [4.36, 7.05, 19.75], [4.46, 14.23, 19.76], [4.13, 10.66, 19.77], [1.18, 3.76, 19.97], [2.76, 1.12, 20.31], [5.7, 1.34, 20.46], [0.18, 8.0, 20.74], [3.12, 8.23, 20.89], [4.7, 5.58, 21.23], [1.75, 13.05, 21.43], [1.42, 9.48, 21.44], [1.52, 2.3, 21.45], [1.23, 5.92, 21.47], [4.32, 13.39, 21.7], [2.97, 10.93, 21.9], [5.85, 10.77, 22.14], [2.92, 3.42, 22.48], [5.85, 3.31, 22.55], [1.3, 0.84, 22.97], [4.19, 8.33, 23.03], [4.41, 11.82, 23.17], [4.35, 4.78, 23.11], [4.69, 1.13, 23.06], [1.82, 8.68, 23.33], [0.15, 6.07, 23.5], [3.12, 6.28, 23.76], [2.75, 12.85, 24.05], [5.82, 12.88, 24.35], [3.94, 10.37, 24.75], [1.3, 3.55, 24.74], [1.55, 0.02, 24.88], [1.29, 7.19, 24.65], [1.64, 11.11, 25.32], [4.69, 3.92, 25.05], [5.87, 1.23, 25.56], [3.1, 1.22, 25.35], [5.58, 8.19, 25.34], [2.52, 8.32, 26.82], [1.44, 5.59, 25.82], [4.45, 13.23, 26.35], [4.36, 2.5, 26.35], [4.36, 9.17, 26.48], [3.13, 5.67, 27.08], [1.94, 13.18, 26.65], [4.63, 10.98, 27.26], [2.68, 3.4, 27.11], [2.59, 6.08, 47.06], [4.62, 3.69, 47.06], [2.61, 3.46, 46.94], [4.6, 5.85, 46.94], [1.64, 3.81, 45.35], [5.57, 1.42, 45.36], [1.51, 5.71, 45.39], [5.7, 3.32, 45.39], [2.57, 6.11, 43.66], [4.64, 3.72, 43.67], [2.52, 3.5, 43.64], [4.69, 5.9, 43.64], [1.61, 3.84, 41.97], [5.6, 1.45, 41.97], [1.5, 5.72, 41.97], [5.7, 3.34, 41.97], [2.57, 6.12, 40.28], [4.64, 3.73, 40.28], [2.51, 3.5, 40.28], [4.69, 5.92, 40.28], [1.61, 3.84, 38.59], [5.6, 1.45, 38.59], [1.5, 5.72, 38.59], [5.7, 3.34, 38.59], [2.57, 6.12, 36.9], [4.64, 3.73, 36.9], [2.51, 3.5, 36.9], [4.69, 5.92, 36.9], [1.61, 3.84, 35.21], [5.6, 1.45, 35.21], [1.5, 5.72, 35.21], [5.7, 3.34, 35.21], [2.57, 6.12, 33.52], [4.64, 3.73, 33.52], [2.51, 3.5, 33.52], [4.69, 5.92, 33.52], [1.6, 3.84, 31.84], [5.62, 1.48, 31.91], [1.5, 5.74, 31.82], [5.69, 3.36, 31.78], [2.54, 6.05, 30.12], [4.64, 3.63, 30.01], [2.55, 3.44, 30.22], [4.68, 5.86, 30.12], [1.52, 3.34, 28.47], [5.78, 1.06, 28.81], [1.37, 5.36, 28.57], [5.49, 2.84, 28.18], [2.59, 10.87, 47.06], [4.62, 8.48, 47.06], [2.61, 8.25, 46.94], [4.6, 10.64, 46.94], [1.64, 8.6, 45.35], [5.57, 6.21, 45.36], [1.51, 10.5, 45.39], [5.7, 8.11, 45.39], [2.57, 10.9, 43.66], [4.64, 8.51, 43.67], [2.52, 8.29, 43.64], [4.69, 10.69, 43.64], [1.61, 8.63, 41.97], [5.6, 6.24, 41.97], [1.5, 10.51, 41.97], [5.7, 8.13, 41.97], [2.57, 10.91, 40.28], [4.64, 8.52, 40.28], [2.51, 8.29, 40.28], [4.69, 10.71, 40.28], [1.61, 8.63, 38.59], [5.6, 6.24, 38.59], [1.5, 10.51, 38.59], [5.7, 8.13, 38.59], [2.57, 10.91, 36.9], [4.64, 8.52, 36.9], [2.51, 8.29, 36.9], [4.69, 10.71, 36.9], [1.61, 8.63, 35.21], [5.6, 6.24, 35.21], [1.5, 10.51, 35.21], [5.7, 8.13, 35.21], [2.57, 10.91, 33.52], [4.64, 8.52, 33.52], [2.51, 8.29, 33.52], [4.69, 10.71, 33.52], [1.6, 8.63, 31.77], [5.58, 6.23, 31.81], [1.53, 10.51, 31.78], [5.66, 8.13, 31.75], [2.54, 10.97, 30.02], [4.6, 8.61, 30.05], [2.47, 8.29, 30.01], [4.7, 10.79, 30.18], [1.51, 8.79, 28.32], [5.73, 6.33, 28.64], [1.45, 10.63, 28.35], [5.6, 8.13, 28.25], [2.59, 1.29, 47.06], [4.62, 13.27, 47.06], [2.61, 13.04, 46.94], [4.6, 1.06, 46.94], [1.64, 13.39, 45.35], [5.57, 10.99, 45.36], [1.51, 0.93, 45.39], [5.7, 12.9, 45.39], [2.57, 1.32, 43.66], [4.64, 13.3, 43.67], [2.52, 13.08, 43.64], [4.69, 1.11, 43.64], [1.61, 13.42, 41.97], [5.6, 11.03, 41.97], [1.5, 0.93, 41.97], [5.7, 12.92, 41.97], [2.57, 1.33, 40.28], [4.64, 13.31, 40.28], [2.51, 13.08, 40.28], [4.69, 1.13, 40.28], [1.61, 13.42, 38.59], [5.6, 11.03, 38.59], [1.5, 0.93, 38.59], [5.7, 12.92, 38.59], [2.57, 1.33, 36.9], [4.64, 13.31, 36.9], [2.51, 13.08, 36.9], [4.69, 1.13, 36.9], [1.61, 13.42, 35.21], [5.6, 11.03, 35.21], [1.5, 0.93, 35.21], [5.7, 12.92, 35.21], [2.57, 1.33, 33.52], [4.64, 13.31, 33.52], [2.51, 13.08, 33.52], [4.69, 1.13, 33.52], [1.59, 13.42, 31.84], [5.62, 11.02, 31.86], [1.49, 0.92, 31.87], [5.72, 12.88, 31.88], [2.64, 1.3, 30.24], [4.57, 13.3, 30.27], [2.48, 13.12, 30.11], [4.71, 1.07, 30.33], [1.65, 13.59, 28.39], [5.68, 11.33, 28.62], [1.69, 1.1, 28.51], [5.68, 13.32, 28.55]], "largest_force_eV_per_A": 0.011}, "notes_on_the_results": {"known_limit": "An outer plane is only partly filled on PbZrO₃(011) (which keeps O of a plane of O₂). Such a face's bare levels may be far from a real surface's, and so may the line-up where the crystals hardly bond. The comparison with measurements didn't count these among its partly filled polar planes. Under ScAlN₂(100), the ordered cell's planes have unlike shares of its two mixed elements, where a random alloy's are alike. So the bare levels and the values there belong to that ordering and ending, and needn't be the alloy's."}, "run_times": ["structure search with the learned potential PET-MAD and D3 (264 atoms): 832 s on 16 vCPUs (AMD EPYC).", "r²SCAN+rVV10 potentials and edges of a bulk crystal in our DFT code, 2 runs (8 to 40 atoms): 4 to 16 s each on 16 vCPUs (AMD EPYC, Intel Xeon).", "HSE06 band edges of a bulk crystal in our DFT code (40 atoms): 50 s on 60 vCPUs (AMD EPYC).", "HSE06 band edges of a bulk crystal in our DFT code (8 atoms): 5 s on 16 vCPUs (AMD EPYC).", "r²SCAN+rVV10 relaxation of a slab in our DFT code, 5 runs (120 to 264 atoms): 109 to 1,293 s each on 16 vCPUs (AMD EPYC, Intel Xeon).", "r²SCAN+rVV10 single point of a slab in our DFT code, 5 runs (120 to 264 atoms): 51 to 363 s each on 16 vCPUs (AMD EPYC)."]}